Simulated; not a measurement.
{"formula": "La8NiIn3", "space_group": "P6_3mc", "property": "Bader charges", "method": {"name": "r²SCAN, with Bader's analysis of the density", "program": "our DFT code", "known_error": "In our tests on over 100 crystals, our DFT code's and VASP's mean charges of an element differed by 0.01 e in the median, and by about 0.3 e at most, in perchlorates, where our DFT code's match a calculation with all the electrons."}, "notes": ["Sites are numbered by element in the order of the structure's list, and are given only where an element's atoms differ by 0.05 e or more.", "A Bader charge is not an oxidation state: in a salt it's usually smaller, and in an alloy it also counts how the atoms share the space.", "Our own script averages the atoms' charges, and gives any maximum of the density on a bond between two like atoms of a non-metal or metalloid to those atoms.", "Electrons between the atoms, as in an electride, count as an atom's unless the density has a maximum there."], "structure": {"cell": {"a": 11.02, "c": 7.123}, "sites": [["La", "2a", 0, 0, 0], ["La", "2b", "1/3", "2/3", 0.1272], ["La", "6c", 0.1764, 0.8236, 0.7692], ["La", "6c", 0.466, 0.534, 0.5266], ["Ni", "2b", "1/3", "2/3", 0.7303], ["In", "6c", 0.1656, 0.8344, 0.2626]], "relaxed_in": "r²SCAN", "starting_structure": "a guess, made by putting other elements into another crystal's structure, and relaxing or resizing it with learned potentials"}, "values": {"mean_charges_e": {"La": 0.9, "Ni": -1.8, "In": -1.79}, "charges_of_unlike_sites_e": {"La1": 0.97, "La2": 1.05, "La3": 0.91, "La4": 0.81}, "mean_basin_volumes_Å3": {"La": 28.1, "Ni": 27.5, "In": 40.7}}, "ground_state": {"method": "r²SCAN", "program": "our DFT code", "energy_above_hull_meV_per_atom": 0, "magnetic_order": "none"}, "run_times": {"this_property": ["Our DFT code, r²SCAN single point with Bader charges (24 atoms, 175 k-points): 42 s on 16 vCPUs (AMD EPYC)."]}}